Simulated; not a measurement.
{"material": "Fm-3m YH₂(111) on R-3m BaTiF₆(11-20)", "family": "metals on semiconductors and insulators", "design": {"substrate": "BaTiF6", "film": "YH2", "fit": 1}, "method": "One abrupt interface between two stoichiometric slabs in vacuum, at 0 K, with the film strained to the substrate. Indices are on the axes of each space group's standard setting. Each crystal was relaxed beforehand in r²SCAN+rVV10 in VASP. The learned potential PET-MAD ranked its faces and endings, and with D3 chose the arrangement, and but for magnetic metals and some other magnets set the film's thinning and inner displacements and each slab's far face, which DFT holds as they are. r²SCAN+rVV10 in our DFT code (PAW, 480 eV, dipole correction) relaxed up to 6 Å on each side of the interface, and the same atoms of each slab alone, for up to three pairs of endings. The values are those of the pair with the highest work of separation less the cost of its two cuts, which is the potential's less what the bare slabs gain in DFT. Band edges are those of the unstrained bulk crystals in HSE06, plus any spin–orbit shift from r²SCAN in VASP, lined up by the atoms' potentials in each slab's middle, and followed to the interface along any field there.", "check_against_measurements": {"summary": "The barriers were compared with published measurements on 249 pairs, whatever face was measured and with a pair's two barriers related by its measured gap, and were 0.45 eV off for electrons and 0.53 for holes (root mean square), with the largest misses on wide gaps. Their differences between two substrates under one metal beat predicting none, though for electrons only narrowly without the gaps of over 5 eV, but those between two metals on one substrate didn't: they were 0.44 eV off against 0.38, though 70% of those measured at 0.2 eV or more had the right sign. The works were compared with those of 62 pairs, mostly from liquid drops on ceramics or glass and then raised by 28% (the median by which the solid metals' calculated surface energies exceed their liquids' measured surface tensions), and were 0.76 J/m² too high on average, most of all on nitrides, SiC and diamond, and their differences were worse than predicting none (1.04 against 0.54 J/m²). The dipole is unchecked. Where two metals' barriers were calculated to differ by 0.65 eV or more, the measured difference was typically a third of that, so a ranking of metals is the calculation's, and may not hold in real contacts. The 25 electron barriers that were calculated at 0.6 eV or less, with 1.5 eV or more for holes, were 0.5 eV too low on average. About a fifth of the library was added after this comparison: most of its magnets, ordered alloys and semimetals, every crystal of over 24 atoms, and those with Pr, Nd or a noble gas. Eleven electron barriers with those metals, seven of them Cr's, were then 0.77 eV off, or 0.43 without Cr on BN, which was 2.2 eV too low. Three more were stopped unfinished.", "properties": {"electron barrier": {"bar": "missed, with an error in a change of substrate of 0.63 eV, against a bar of 0.40 and 1.31 for predicting no change", "least_change_taken_as_resolved": "0.65 eV"}, "hole barrier": {"bar": "missed, with an error in a change of substrate of 0.80 eV, against a bar of 0.40 and 1.71 for predicting no change", "least_change_taken_as_resolved": "0.8 eV"}}, "failed": {"a barrier's change between two metals on one substrate": "an error of 0.44 eV, against a bar of 0.40 and 0.38 for predicting no change", "work of separation": "an error in a change of 1.04 J/m², against a bar of 0.45 and 0.54 for predicting no change"}}, "known_limit": "Against measurements of liquid metals on crystals with a gap, this method's works of separation did worse than predicting no change. They are those of ideal, clean faces, and can be many times the measured ones, above all on diamond, SiC and nitrides.", "warnings": ["Nothing tests how far the two crystals would react in time, or whether this interface could be grown. Other faces, endings or oxygen contents can give very different values."], "caution": "Some of these results are doubtful; see the notes after them.", "substrate": {"formula": "BaTiF6", "space_group": "R-3m", "lattice_lengths_A": [7.346, 7.346, 7.177], "face": "(11-20)", "cells_in_the_ending": 1, "outer_planes_before_relaxing": "F₂, BaTiF₂ at 1.3 Å, F₂ at 2.6 Å", "on_the_relaxed_bare_face": "each element's outermost atom lies at a depth of 0.0 Å for F, 1.2 Å for Ti and 1.4 Å for Ba", "hse06_gap_eV": 6.64, "r2scan_rvv10_gap_without_spin_orbit_coupling_eV": 4.98, "spin_orbit_coupling_included": true, "bare_ionisation_energy_eV": 10.69, "bare_electron_affinity_eV": 4.05}, "film": {"formula": "YH2", "space_group": "Fm-3m", "lattice_lengths_A": [5.192, 5.192, 5.192], "face": "(111)", "cells_in_the_ending": 1, "outer_planes_before_relaxing": "H, Y at 0.7 Å, H at 1.5 Å, H at 3.0 Å", "on_the_relaxed_bare_face": "each element's outermost atom lies at a depth of 0.0 Å for H and 1.0 Å for Y", "note": "The lattice lengths are the unstrained crystal's, and the bare levels the strained film's.", "bare_work_function_eV": 2.95}, "fit": "8 cells of YH₂(111) on 3 of BaTiF₆(11-20), with [10-1] along [0001], in 91.3 Å² and 216 atoms; the film is strained by +0.1% and −2.2% in the plane and +0.5% along its normal", "values": {"electron_barrier_eV": 0.46, "hole_barrier_eV": 6.17, "work_of_separation_J_per_m2": 0.92, "shortest_distance_across_A": 2.18, "interface_dipole_eV": -1.56}, "standard_errors": {"electron_barrier_eV": 0.2, "hole_barrier_eV": 0.2, "interface_dipole_eV": 0.2}, "definitions": {"electron_barrier_eV": "The substrate's conduction edge less the Fermi level.", "hole_barrier_eV": "The Fermi level less the substrate's valence edge.", "work_of_separation_J_per_m2": "The energy to part the interface into two relaxed slabs, with the film still strained.", "shortest_distance_across_A": "The shortest distance between an atom of the substrate and one of the film.", "interface_dipole_eV": "How far joining raises the film's levels against the substrate's, from where a common vacuum level puts them.", "standard_errors": "Rough allowances for tied endings, a field in a slab, charge in r²SCAN's bands or a semimetal's gap on the k-mesh. They aren't statistical, and leave out the method's own error."}, "search": ["the learned potential PET-MAD, with D3's dispersion, relaxed 32 placings, and has a work of separation of 1.20 J/m² for this one", "BaTiF₆ ends, before relaxing and in one cell of its face, in F₂, BaTiF₂ at 1.3 Å, F₂ at 2.6 Å", "YH₂ ends, before relaxing and in one cell of its face, in H, Y at 0.7 Å, H at 1.5 Å, H at 3.0 Å"], "other_endings": [], "bonding": "shortest distance across 2.18 Å (H–Ti, the film's atom first); contacts within 1.17 times their covalent radii and 0.7 Å of both atoms' shortest: H–Ti 1.1 per nm² at 2.18 Å, Y–F 14.2 per nm² at 2.20–2.69 Å, H–Ba 1.1 per nm² at 2.87 Å", "structure": {"cell_A": [[3.526, 6.251, 0.0], [-11.082, 6.251, 0.0], [0.0, 0.0, 43.2]], "symbols": "F F Ba Ti F F F F F F Ba Ti F F F F F F Ba Ti F F F F F F Ba Ti F F F F F F Ba Ti F F F F F F Ba Ti F F F F F F Ba Ti F F F F F F Ba Ti F F F F F F Ba Ti F F F F F F Ba Ti F F F F F F Ba Ti F F F F F F Ba Ti F F F F F F Ba Ti F F F F F F Ba Ti F F F F F F Ba Ti F F F F H Y H H Y H H Y H H Y H H Y H H Y H H Y H H Y H H Y H H Y H H Y H H Y H H Y H H Y H H Y H H Y H H Y H H Y H H Y H H Y H H Y H H Y H H Y H H Y H H Y H H Y H H Y H H Y H H Y H H Y H H Y H H Y H", "substrate_atoms": 120, "positions_from_the_learned_potential_A": [[-6.82, 3.91, 6.85], [-5.6, 8.59, 6.86], [-11.08, 6.25, 8.26], [-4.45, 9.38, 8.04], [-3.58, 7.69, 8.06], [-5.31, 11.06, 8.06], [-5.6, 8.74, 9.42], [-3.29, 10.01, 9.42], [-2.58, 6.87, 10.56], [-9.85, 5.63, 10.56], [-6.88, 9.38, 11.85], [-8.65, 6.25, 11.85], [-7.9, 4.53, 11.85], [-4.52, 7.97, 11.85], [-9.85, 5.63, 13.15], [-2.57, 6.87, 13.15], [-3.24, 9.99, 14.23], [-5.66, 8.76, 14.23], [-7.56, 12.5, 15.52], [-4.45, 9.38, 15.52], [-3.7, 7.66, 15.52], [-5.2, 11.1, 15.52], [-5.66, 8.76, 16.82], [-3.24, 9.99, 16.82], [-2.57, 6.87, 17.9], [-9.85, 5.63, 17.9], [-6.88, 9.38, 19.08], [-8.65, 6.26, 19.16], [-7.85, 4.57, 19.24], [-4.59, 7.93, 19.29], [-9.81, 5.54, 20.51], [-2.67, 6.91, 20.55], [-3.49, 10.2, 22.0], [-5.64, 8.79, 22.31], [-6.09, 6.29, 22.56], [-4.39, 9.48, 23.57], [-3.41, 7.82, 23.8], [-5.56, 11.02, 23.92], [-5.79, 7.89, 24.75], [-6.3, 4.36, 24.26], [-8.17, 10.16, 6.85], [0.61, 2.34, 6.86], [-1.34, 6.25, 8.26], [-9.32, 9.38, 8.04], [-8.45, 7.69, 8.06], [0.9, 4.81, 8.06], [0.62, 2.49, 9.42], [-8.16, 10.01, 9.42], [-7.45, 6.87, 10.56], [-0.11, 5.63, 10.56], [-0.67, 3.13, 11.85], [1.09, 6.25, 11.85], [1.84, 4.53, 11.85], [-9.39, 7.97, 11.85], [-0.12, 5.63, 13.15], [-7.44, 6.87, 13.15], [-8.11, 9.99, 14.23], [0.56, 2.51, 14.23], [-1.34, 6.25, 15.52], [-9.32, 9.38, 15.52], [-8.57, 7.66, 15.52], [1.02, 4.84, 15.52], [0.56, 2.51, 16.82], [-8.11, 9.99, 16.82], [-7.44, 6.87, 17.9], [-0.12, 5.63, 17.9], [-0.65, 3.13, 19.09], [1.09, 6.27, 19.15], [1.89, 4.58, 19.31], [-9.45, 7.94, 19.22], [-0.02, 5.62, 20.56], [-7.51, 6.99, 20.5], [-8.19, 9.88, 22.28], [0.91, 2.18, 22.01], [3.37, 6.12, 22.63], [-9.35, 9.11, 23.57], [-8.41, 7.46, 23.97], [1.12, 4.69, 23.97], [-0.01, 1.99, 24.24], [-7.72, 9.83, 24.85], [-1.96, 3.91, 6.85], [-0.74, 8.59, 6.86], [-6.21, 6.25, 8.26], [-3.1, 3.13, 8.04], [-2.24, 1.44, 8.06], [-3.97, 4.81, 8.06], [-4.25, 2.49, 9.42], [-1.95, 3.76, 9.42], [2.29, 6.87, 10.56], [-4.98, 5.63, 10.56], [-2.02, 9.38, 11.85], [-3.78, 6.25, 11.85], [-3.03, 4.53, 11.85], [0.35, 7.97, 11.85], [-4.98, 5.63, 13.15], [2.3, 6.87, 13.15], [-1.9, 3.74, 14.23], [-4.31, 2.51, 14.23], [-6.21, 6.25, 15.52], [-3.11, 3.13, 15.52], [-2.36, 1.41, 15.52], [-3.85, 4.84, 15.52], [-4.31, 2.51, 16.82], [-1.9, 3.74, 16.82], [2.3, 6.87, 17.9], [-4.98, 5.63, 17.9], [-2.05, 9.37, 19.11], [-3.78, 6.23, 19.15], [-2.96, 4.57, 19.26], [0.29, 7.95, 19.25], [-5.01, 5.5, 20.4], [-1.22, 0.73, 20.44], [-1.67, 3.67, 21.69], [-4.38, 2.59, 21.71], [-1.32, 6.33, 22.68], [-3.04, 3.19, 22.87], [1.11, 7.6, 22.92], [-3.76, 4.96, 22.75], [-4.08, 2.51, 24.39], [-1.96, 4.16, 24.25], [1.35, 6.89, 36.35], [-0.49, 7.92, 35.41], [-2.21, 2.71, 34.71], [-0.49, 7.92, 33.22], [-2.19, 2.7, 32.43], [1.39, 6.87, 31.67], [-2.17, 2.7, 30.18], [1.41, 6.85, 29.44], [-0.44, 7.9, 28.7], [1.43, 6.84, 27.18], [-0.43, 7.89, 26.51], [-2.13, 2.63, 26.13], [-7.85, 10.02, 36.35], [1.4, 4.8, 35.41], [3.21, 5.83, 34.71], [1.4, 4.8, 33.22], [3.22, 5.83, 32.43], [-7.81, 9.99, 31.67], [3.26, 5.82, 30.16], [-7.8, 9.99, 29.41], [1.46, 4.78, 28.61], [-7.84, 10.06, 27.22], [1.51, 4.81, 26.35], [3.28, 5.93, 25.6], [-0.42, 3.77, 36.35], [-2.25, 4.8, 35.41], [-0.44, 5.83, 34.71], [-2.25, 4.8, 33.22], [-0.43, 5.83, 32.43], [-0.38, 3.74, 31.67], [-0.42, 5.83, 30.18], [-0.34, 3.75, 29.43], [-2.19, 4.75, 28.66], [-0.3, 3.79, 27.13], [-2.18, 4.75, 26.45], [-0.44, 5.9, 25.63], [-9.61, 6.89, 36.35], [-0.37, 1.67, 35.41], [1.45, 2.71, 34.71], [-0.36, 1.67, 33.22], [1.46, 2.7, 32.43], [-9.57, 6.87, 31.67], [1.49, 2.69, 30.16], [-9.53, 6.86, 29.39], [-0.29, 1.66, 28.66], [-9.48, 6.85, 27.07], [-0.28, 1.66, 26.45], [1.52, 2.7, 25.78], [-4.19, 10.02, 36.35], [-6.03, 11.05, 35.41], [-7.75, 5.83, 34.71], [-6.03, 11.05, 33.22], [-7.73, 5.83, 32.43], [-4.15, 9.99, 31.67], [-7.72, 5.83, 30.16], [-4.15, 9.98, 29.44], [-5.96, 11.02, 28.56], [-4.14, 10.02, 27.23], [-5.96, 10.97, 26.26], [-7.66, 5.83, 25.89], [-2.3, 6.89, 36.35], [-4.14, 7.92, 35.41], [-2.33, 8.96, 34.71], [-4.14, 7.92, 33.22], [-2.32, 8.96, 32.43], [-2.26, 6.87, 31.67], [-2.32, 8.95, 30.18], [-2.26, 6.85, 29.44], [-4.1, 7.9, 28.6], [-2.27, 6.82, 27.19], [-4.14, 7.87, 26.34], [-2.29, 8.84, 26.2], [-5.96, 6.89, 36.35], [-7.8, 7.92, 35.41], [-5.98, 8.96, 34.71], [-7.79, 7.92, 33.22], [-5.97, 8.96, 32.43], [-5.92, 6.87, 31.67], [-5.97, 8.95, 30.15], [-5.9, 6.84, 29.42], [-7.71, 7.89, 28.53], [-5.91, 6.76, 27.18], [-7.65, 7.93, 26.25], [-5.94, 8.96, 26.98], [-4.07, 3.77, 36.35], [-5.91, 4.8, 35.41], [-4.09, 5.83, 34.71], [-5.9, 4.8, 33.22], [-4.08, 5.83, 32.43], [-4.03, 3.74, 31.67], [-4.08, 5.83, 30.18], [-4.01, 3.73, 29.46], [-5.85, 4.75, 28.66], [-4.01, 3.76, 27.2], [-5.89, 4.68, 26.41], [-4.04, 5.73, 25.66]], "relaxed_positions_A": [[-6.82, 3.91, 6.85], [-5.6, 8.59, 6.86], [-11.08, 6.25, 8.26], [-4.45, 9.38, 8.04], [-3.58, 7.69, 8.06], [-5.31, 11.06, 8.06], [-5.6, 8.74, 9.42], [-3.29, 10.01, 9.42], [-2.58, 6.87, 10.56], [-9.85, 5.63, 10.56], [-6.88, 9.38, 11.85], [-8.65, 6.25, 11.85], [-7.9, 4.53, 11.85], [-4.52, 7.97, 11.85], [-9.85, 5.63, 13.15], [-2.57, 6.87, 13.15], [-3.24, 9.99, 14.23], [-5.66, 8.76, 14.23], [-7.56, 12.5, 15.52], [-4.45, 9.38, 15.52], [-3.7, 7.66, 15.52], [-5.2, 11.1, 15.52], [-5.66, 8.76, 16.82], [-3.24, 9.99, 16.82], [-2.57, 6.87, 17.9], [-9.85, 5.63, 17.9], [-6.91, 9.39, 19.12], [-8.65, 6.26, 19.19], [-7.85, 4.55, 19.25], [-4.62, 7.92, 19.35], [-9.8, 5.52, 20.56], [-2.69, 6.92, 20.61], [-3.4, 10.2, 21.91], [-5.72, 8.87, 22.47], [-5.99, 6.34, 22.51], [-4.36, 9.63, 23.47], [-3.64, 7.89, 23.86], [-5.5, 11.13, 23.86], [-5.93, 7.09, 25.02], [-6.28, 4.41, 24.2], [-8.17, 10.16, 6.85], [0.61, 2.34, 6.86], [-1.34, 6.25, 8.26], [-9.32, 9.38, 8.04], [-8.45, 7.69, 8.06], [0.9, 4.81, 8.06], [0.62, 2.49, 9.42], [-8.16, 10.01, 9.42], [-7.45, 6.87, 10.56], [-0.11, 5.63, 10.56], [-0.67, 3.13, 11.85], [1.09, 6.25, 11.85], [1.84, 4.53, 11.85], [-9.39, 7.97, 11.85], [-0.12, 5.63, 13.15], [-7.44, 6.87, 13.15], [-8.11, 9.99, 14.23], [0.56, 2.51, 14.23], [-1.34, 6.25, 15.52], [-9.32, 9.38, 15.52], [-8.57, 7.66, 15.52], [1.02, 4.84, 15.52], [0.56, 2.51, 16.82], [-8.11, 9.99, 16.82], [-7.44, 6.87, 17.9], [-0.12, 5.63, 17.9], [-0.64, 3.14, 19.16], [1.09, 6.28, 19.18], [1.89, 4.56, 19.31], [-9.46, 7.95, 19.23], [-0.02, 5.62, 20.61], [-7.49, 7.03, 20.53], [-8.18, 9.9, 22.24], [0.96, 2.21, 22.0], [3.35, 6.16, 22.66], [-9.3, 9.11, 23.55], [-8.48, 7.43, 24.02], [1.2, 4.66, 24.03], [0.02, 2.05, 24.24], [-7.53, 9.68, 24.76], [-1.96, 3.91, 6.85], [-0.74, 8.59, 6.86], [-6.21, 6.25, 8.26], [-3.1, 3.13, 8.04], [-2.24, 1.44, 8.06], [-3.97, 4.81, 8.06], [-4.25, 2.49, 9.42], [-1.95, 3.76, 9.42], [2.29, 6.87, 10.56], [-4.98, 5.63, 10.56], [-2.02, 9.38, 11.85], [-3.78, 6.25, 11.85], [-3.03, 4.53, 11.85], [0.35, 7.97, 11.85], [-4.98, 5.63, 13.15], [2.3, 6.87, 13.15], [-1.9, 3.74, 14.23], [-4.31, 2.51, 14.23], [-6.21, 6.25, 15.52], [-3.11, 3.13, 15.52], [-2.36, 1.41, 15.52], [-3.85, 4.84, 15.52], [-4.31, 2.51, 16.82], [-1.9, 3.74, 16.82], [2.3, 6.87, 17.9], [-4.98, 5.63, 17.9], [-2.05, 9.35, 19.18], [-3.78, 6.22, 19.17], [-2.93, 4.56, 19.27], [0.29, 7.97, 19.25], [-5.03, 5.44, 20.38], [-1.19, 0.75, 20.45], [-1.64, 3.64, 21.7], [-4.36, 2.59, 21.69], [-1.31, 6.34, 22.73], [-3.02, 3.2, 22.88], [1.13, 7.6, 22.95], [-3.73, 4.98, 22.73], [-4.13, 2.52, 24.34], [-1.93, 4.18, 24.23], [1.35, 6.88, 36.33], [-0.49, 7.91, 35.38], [-2.21, 2.7, 34.68], [-0.49, 7.91, 33.19], [-2.19, 2.69, 32.4], [1.39, 6.86, 31.64], [-2.18, 2.7, 30.18], [1.39, 6.85, 29.4], [-0.46, 7.9, 28.69], [1.42, 6.87, 27.16], [-0.45, 7.92, 26.51], [-2.14, 2.59, 25.95], [-7.85, 10.01, 36.33], [1.4, 4.79, 35.38], [3.21, 5.82, 34.68], [1.4, 4.79, 33.19], [3.22, 5.82, 32.4], [-7.81, 9.98, 31.64], [3.24, 5.82, 30.17], [-7.82, 10.0, 29.38], [1.46, 4.77, 28.61], [-7.86, 10.03, 27.18], [1.46, 4.84, 26.4], [3.25, 5.91, 25.52], [-0.42, 3.76, 36.33], [-2.26, 4.79, 35.38], [-0.44, 5.82, 34.68], [-2.25, 4.79, 33.19], [-0.43, 5.82, 32.4], [-0.38, 3.73, 31.64], [-0.44, 5.83, 30.19], [-0.36, 3.74, 29.38], [-2.21, 4.76, 28.66], [-0.31, 3.76, 27.1], [-2.18, 4.73, 26.45], [-0.46, 5.94, 25.57], [-9.61, 6.88, 36.33], [-0.37, 1.66, 35.38], [1.45, 2.7, 34.68], [-0.36, 1.66, 33.19], [1.46, 2.69, 32.4], [-9.57, 6.86, 31.64], [1.47, 2.68, 30.16], [-9.56, 6.84, 29.38], [-0.3, 1.64, 28.66], [-9.52, 6.82, 27.05], [-0.3, 1.66, 26.45], [1.55, 2.74, 25.72], [-4.19, 10.01, 36.33], [-6.03, 11.04, 35.38], [-7.75, 5.82, 34.68], [-6.03, 11.04, 33.19], [-7.73, 5.82, 32.4], [-4.15, 9.98, 31.64], [-7.74, 5.82, 30.14], [-4.14, 9.97, 29.43], [-5.96, 10.99, 28.54], [-4.15, 9.98, 27.18], [-6.01, 10.91, 26.18], [-7.76, 5.77, 26.06], [-2.31, 6.88, 36.33], [-4.14, 7.91, 35.38], [-2.33, 8.95, 34.68], [-4.14, 7.91, 33.19], [-2.32, 8.94, 32.4], [-2.27, 6.86, 31.64], [-2.32, 8.93, 30.16], [-2.28, 6.85, 29.4], [-4.11, 7.89, 28.59], [-2.3, 6.83, 27.14], [-4.16, 7.84, 26.28], [-2.33, 8.88, 26.08], [-5.96, 6.88, 36.33], [-7.8, 7.91, 35.38], [-5.98, 8.95, 34.68], [-7.79, 7.91, 33.19], [-5.97, 8.94, 32.4], [-5.92, 6.86, 31.64], [-5.98, 8.94, 30.13], [-5.9, 6.82, 29.44], [-7.73, 7.87, 28.55], [-5.94, 6.76, 27.3], [-7.69, 7.88, 26.24], [-5.94, 8.91, 26.79], [-4.07, 3.76, 36.33], [-5.91, 4.79, 35.38], [-4.1, 5.82, 34.68], [-5.9, 4.79, 33.19], [-4.08, 5.82, 32.4], [-4.03, 3.73, 31.64], [-4.07, 5.82, 30.17], [-4.02, 3.73, 29.42], [-5.87, 4.74, 28.62], [-4.03, 3.77, 27.17], [-5.91, 4.76, 26.34], [-3.95, 5.69, 25.65]], "largest_force_eV_per_A": 0.076}, "notes_on_the_results": {"warnings": ["Alone, the slab of BaTiF₆ carries a field, by which its bare levels were moved 0.12 eV.", "The Fermi level has reached r²SCAN's own conduction band, whose carriers hold it back, so the barriers are less sure. The edges are read just behind the relaxed atoms.", "The joined cell has rearranged, moving an atom of F in BaTiF₆ by 1.9 Å, and another search could end elsewhere.", "The crystals have begun to react or mix, and the values include that. These atoms have lost at least half of their shortest bonds to their own crystal, and are bonded to the other: 1 F of BaTiF₆ (from Ti to Y)."]}, "run_times": ["structure search with the learned potential PET-MAD and D3 (216 atoms): 648 s on 16 vCPUs (AMD EPYC).", "r²SCAN+rVV10 potentials and edges of a bulk crystal in our DFT code (8 atoms): 5 s on 16 vCPUs (AMD EPYC).", "HSE06 band edges of a bulk crystal in our DFT code (8 atoms): 7 s on 16 vCPUs (AMD EPYC).", "r²SCAN+rVV10 relaxation of a slab in our DFT code, 3 runs (96 to 216 atoms): 82 to 608 s each on 16 vCPUs (AMD EPYC, Intel Xeon).", "r²SCAN+rVV10 single point of a slab in our DFT code (216 atoms): 549 s on 60 vCPUs (Intel Xeon).", "r²SCAN+rVV10 single point of a slab in our DFT code, 2 runs (96 to 120 atoms): 187 to 219 s each on 16 vCPUs (AMD EPYC, Intel Xeon)."]}